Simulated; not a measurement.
{"formula": "Na4Si2Te5", "space_group": "P-1", "property": "orbital make-up of the electronic states", "method": {"name": "r²SCAN+rVV10, with Löwdin's projections of the states", "program": "our DFT code", "known_error": "In our tests on 61 crystals, our DFT code and VASP agreed within 0.05 eV on a centre and 1 point on a share nine times in ten, but another choice of orbitals often changes a share by 10 to 60% of itself, and typically moves a centre by 0.1 eV, or by 0.3 for an early metal's d and 0.7 for a metal's p."}, "notes": ["Our DFT code projects the states on free atoms' orbitals, made orthogonal by Löwdin's method, and our own script averages over energy, so counts and shares are approximate.", "A shell's centre is the mean energy of the middle 80% of its filled states, over all its element's atoms, and its marks are the means around their 10% and 90% points. Its count includes its share of the bonds, so a formally empty shell has one too.", "Energies are from the valence-band top, and states are counted down to −17 eV. A shell may have gaps between its marks, so its centre is a mean and needn't be a level. Weight in a distant band can pull a mark far out, and the centre too.", "The shares of the highest filled and the lowest empty state are means over any states that are degenerate with them. Those within 0.3 eV can differ, since a flatter band nearby can outweigh that state.", "These states are calculated without spin–orbit coupling, which would split Te 5p.", "The remaining notes are on the crystal's structure and ground state.", "The gap in r²SCAN+rVV10 is typically 20 to 30% too narrow, by our tests."], "caution": "Some of these results are doubtful; see the notes after them.", "values": {"filled_shells": {"Si 3p": {"electrons_per_atom": 2.5, "centre_eV": null, "lower_mark_eV": null, "upper_mark_eV": -1.6}, "Te 5s": {"electrons_per_atom": 1.8, "centre_eV": -10.35, "lower_mark_eV": -11.8, "upper_mark_eV": -6.3}, "Te 5p": {"electrons_per_atom": 4.7, "centre_eV": -1.68, "lower_mark_eV": -4.1, "upper_mark_eV": -0.4}}, "shares_within_0.3_eV_of_the_valence_band_top_percent": {"Te 5p": 96, "Si 3p": 1, "the rest": 2}, "shares_within_0.3_eV_of_the_conduction_band_bottom_percent": {"Te 5p": 42, "Si 3p": 13, "Te 5s": 5, "the rest": 40}, "shares_of_the_highest_filled_state_percent": {"Te 5p": 97, "Si 3p": 1, "the rest": 2}, "shares_of_the_lowest_empty_state_percent": {"Te 5p": 47, "Si 3p": 6, "Te 5s": 5, "the rest": 42}}, "structure": {"cell": {"a": 7.856, "b": 9.462, "c": 10.52, "alpha": 68.56, "beta": 70.47, "gamma": 68.08}, "sites": [["Na", "2i", 0.024, 0.2627, 0.4878], ["Na", "2i", 0.1829, 0.046, 0.0892], ["Na", "2i", 0.2245, 0.562, 0.0766], ["Na", "2i", 0.3803, 0.3642, 0.6928], ["Si", "2i", 0.3961, 0.7659, 0.6453], ["Si", "2i", 0.414, 0.9374, 0.7522], ["Te", "2i", 0.1114, 0.1505, 0.7827], ["Te", "2i", 0.1111, 0.6734, 0.7827], ["Te", "2i", 0.3127, 0.4593, 0.3769], ["Te", "2i", 0.3114, 0.9449, 0.4087], ["Te", "2i", 0.4867, 0.2304, 0.0255]], "relaxed_in": "r²SCAN+rVV10", "starting_structure": "a guess, made by putting other elements into another crystal's structure, and relaxing or resizing it with learned potentials"}, "ground_state": {"method": "r²SCAN+rVV10", "program": "our DFT code", "energy_above_hull_meV_per_atom": 0, "magnetic_order": "none"}, "notes_on_the_results": {"notes": ["Part of Si 3p lies far down, among the s bands, which pull its lower mark down to −10.5 eV, and can pull its centre too, which comes out at −4.43 eV, so neither is given as a value.", "The rest of the states lies in shells that aren't named, such as most elements' outer s, or in no orbital, as between the atoms. At the conduction-band bottom it is so large that the named shells are a poor description. Most metals' empty p shells aren't projected on, so their neighbours' counts and shares take in part of that weight."]}, "run_times": {"this_property": ["Our DFT code, r²SCAN+rVV10 single point with density of states (22 atoms, 36 k-points, 336-point k-mesh for the density of states): 4.1 min on 16 vCPUs (Intel Xeon)."]}}